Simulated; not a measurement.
{"series": "Pairs of an interstitial O with a defect on a site of La in hexagonal La2O3, at the charge -2", "what_changes": "the partner", "about": "These values are gathered from the members' own records, and the series may have further members that aren't given here. A pair of members is compared in the methods that have both. The methods disagree on it if two put it in opposite orders, each by more than any stated margin, and it's otherwise too close to tell if one is within that margin. Signs are counted likewise. A percentage is null where the mean size is within the margin. Agreement between methods doesn't show that they're right.", "quantities": [{"quantity": "the relaxation volume with the Fermi level tied to the valence band's edge, in Å³", "methods_and_checks": ["Plane-wave PAW DFT, from supercells' stresses, with each method on its own lattice. Against measurements, and as a share of their mean size, HSE06 missed the volumes of 12 dopants in Si, Ge, GaAs and diamond by 20% on average, the pressure shifts of 16 levels in Si, Ge, GaAs and InP by 19%, and the traceless dipoles of 6 defects in Si and diamond by 26%, with every clear sign right. Most of those levels' shifts are largely the band's own. No other host was checked, and so no oxide or nitride."], "members": [{"member": "Al on a site of La", "HSE06": 6.3, "DD-r²SCAN": 3.6}, {"member": "Y on a site of La", "HSE06": 18.6, "DD-r²SCAN": 16.8, "r²SCAN": 16.8}]}]}